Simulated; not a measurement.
{"formula": "Y4SbTe7", "space_group": "P-4m2", "property": "plasma frequency and Fermi velocity", "method": {"name": "r²SCAN+rVV10", "program": "The DFT code and BoltzTraP2 26.3.1", "known_error": "In our tests on 28 metals, its plasma frequencies missed the measured ones by 13% in the median and were mostly too high, most of all in the magnets Fe and FeSn, at 1.7 and 2.6 times the measured."}, "notes": ["BoltzTraP2 interpolated the bands from 14820 irreducible k-points. The sums over the Fermi surface are at 300 K, without spin–orbit coupling. The plasma frequency is Drude's, unscreened. All electrons are taken to have one mean free path λ, which isn't calculated. Correlations that make electrons heavier are left out."], "caution": "Some of these results are doubtful; see the notes after them.", "values": {"plasma_frequency_eV": 4.93, "rms_fermi_velocity_1e5_m_per_s": 13.8, "resistivity_times_mean_free_path_1e-16_ohm_m2": 28.5, "lowest_plasma_frequency_eV": 0.18, "highest_plasma_frequency_eV": 6.04, "resistivity_times_mean_free_path_along_best_axis_1e-16_ohm_m2": 19.0, "resistivity_times_mean_free_path_along_worst_axis_1e-16_ohm_m2": null}, "structure": {"cell": {"a": 4.38, "c": 17.93}, "sites": [["Y", "2g", 0, 0.5, 0.1377], ["Y", "2g", 0, 0.5, 0.6352], ["Sb", "1a", 0, 0, 0], ["Te", "1b", 0.5, 0.5, 0], ["Te", "1c", 0.5, 0.5, 0.5], ["Te", "1d", 0, 0, 0.5], ["Te", "2g", 0, 0.5, 0.3153], ["Te", "2g", 0, 0.5, 0.8121]], "relaxed_in": "r²SCAN+rVV10", "starting_structure": "a guess, made by putting other elements into another crystal's structure, and relaxing or resizing it with learned potentials"}, "ground_state": {"method": "r²SCAN+rVV10", "program": "dft", "energy_above_hull_meV_per_atom": 61, "magnetic_order": "none"}, "notes_on_the_results": {"notes": ["The plasma frequency is 6.04 eV in the ab plane and 0.18 along c, with a root mean square of 4.93. On their own k-mesh, these sums have 0.14 states per eV and atom at the Fermi level.", "The resistivity times λ is 19.0 × 10⁻¹⁶ Ω m² in the ab plane and 9800 along c, with a harmonic mean of 28.5. A product of over 999 isn't given as a value, since it is only rough, and the k-mesh's noise can make it far too low.", "A plasma frequency under 0.2 eV may be mostly the k-mesh's noise."]}, "run_times": {"this_property": ["r²SCAN+rVV10 single point with band energies, 28 runs (12 atoms, 243 k-points): from 11 s (bands at 40 k-points) to 3.9 min (bands at 1,444 k-points) on 16 vCPUs, summing to 42 min.", "BoltzTraP2, band interpolation and Boltzmann transport, 6 runs (12 atoms, 4 bands): from 5 s (40 irreducible k-points) to 49 s (2,673 irreducible k-points) on 4 vCPUs (Intel Xeon), summing to 80 s.", "BoltzTraP2, band interpolation and Boltzmann transport, 2 runs (12 atoms, 4 bands): 7.5 min (7,223 irreducible k-points) and 20 min (14,820 irreducible k-points) on 32 vCPUs.", "Together these used 26 vCPU-hours."]}}